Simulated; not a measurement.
{"property": "ideal shear strength", "host": "LiNbO3", "host_structure": "LiNbO3-type", "load": "shear on (0 1 -1 2) along [0 -1 1 1]", "series": ["Ideal strengths of LiNbO3-type LiNbO3", "The ideal strength of LiNbO3-type crystals in shear on (0 1 -1 2) along [0 -1 1 1]"], "definition": "The crystal's (0 1 -1 2) planes, whose normal is z, are sheared evenly towards [0 -1 1 1], which is x, with its atoms and the other five stresses relaxed. The ideal strength is the first peak of the true stress against the engineering strain, along a path that keeps the cell's periodicity and the symmetry that the load leaves. It is an upper bound for a crystal with no defects, and real ones usually fail far below it.", "method": "r²SCAN, PBEsol and RPBE each relaxed the crystal and followed its own path, in VASP 6.6.1 (a patched build), in a cell of 10 atoms with 200 k-points and Gaussian smearing of 0.07 eV. All values are from plane waves to 600 eV and the PAW datasets Li_sv_GW, Nb_sv_GW and O_GW_new. Stresses were corrected for the basis's Pulay stress. An optimiser of ours relaxed whatever the load's symmetry leaves free, until what was left should change the stress by about 1% or 0.02 GPa, though a point, even the peak, can be some 6% high where the crystal is about to give way. The highest point was then nudged, within that symmetry, and relaxed again more tightly. A fall of under 2% or 0.03 GPa isn't counted as a peak. The peak is the highest calculated point, so its strain can be off by half a step, and its stress can be about 2% low. HSE06 is a single point at r²SCAN's peak, on 27 k-points. Its stress is the slope of its energy along that path, with r²SCAN's change to the finer mesh added, so it only estimates its own peak. The runs had no spin. r²SCAN's path was tested near its highest stress, and further back if it was unstable there. The test took the phonons by finite displacements (Phonopy), at the 2 wavevectors of a supercell of 20 atoms with 30 k-points, and long waves in every direction from the elastic constants under that stress. It misses instabilities at other wavevectors, and any that has healed by that strain. Wavevectors are in the conventional cell's reciprocal vectors. Gaps are those on the k-mesh. There is no spin–orbit coupling, zero-point motion or temperature.", "known_errors": "On the cases calculated so far, the main method missed its check against published measurements, most of them taken from abstracts or at second hand: a crystal's lowest limit in shear differed from the stress at an indenter's first pop-in by 38% (1.9 GPa) at the median of 22 crystals, and was the higher in 12, and the order was right in 83% of the pairs whose measurements differ by over 30%. In a sample of cases, a finer k-mesh with less smearing moved most peaks by under 1%, but several metals' by up to 7%. Where a curve pauses, the mesh can also decide whether that pause counts as the first peak, and so change the value severalfold. Single points in a second code, our DFT code, on the same structures gave most peak stresses within 2%, and all over 1 GPa within 6%. Where PBEsol's peak was estimated in the same way as HSE06's, as a test, it missed that functional's own by 1% at the median, but by over 10% in a few cases.", "peak_stress_GPa": {"r2SCAN": 10.6, "PBEsol": 10.2, "RPBE": 5.34, "HSE06": 9.54}, "agreement": "The methods span 5.26 GPa, or 59% of their mean size.", "strain_at_the_peak_percent": {"r2SCAN": 16.6, "PBEsol": 15.8, "RPBE": 10.5}, "how_the_path_ends": {"r2SCAN, PBEsol and RPBE": "The stress passes through a smooth peak."}, "earlier_instability": "In r²SCAN no tested phonon or long wave is clearly unstable at a strain of 15.8%, where the stress is 99% of its highest.", "peak_stress_over_modulus_under_this_load_r2SCAN": 0.137, "unstrained_crystal": {"space_group": "R3c (161)", "conventional_cell_to_which_the_indices_refer": {"r2SCAN": {"a_ang": 5.136, "c_ang": 13.883, "gamma": 120.0}, "PBEsol": {"a_ang": 5.135, "c_ang": 13.827, "gamma": 120.0}, "RPBE": {"a_ang": 5.25, "c_ang": 14.182, "gamma": 120.0}}, "modulus_under_this_load_from_the_elastic_constants_r2SCAN_GPa": 78, "the_same_from_a_parabola_through_the_path's_first_three_points_r2SCAN_GPa": 75, "structure_r2SCAN": {"cell_ang": [[3.096, 2.568, 3.745], [3.096, -2.568, 3.745], [5.496, 0.0, 0.0]], "atoms_ang": ["Li 3.297 0.000 2.113", "Li 9.142 0.000 5.858", "Nb -0.001 0.000 -0.001", "Nb 5.843 0.000 3.744", "O 5.408 -0.653 1.759", "O 4.551 1.571 3.097", "O 3.940 -0.918 4.050", "O 6.688 -1.651 4.050", "O 5.756 0.653 5.504", "O 7.299 0.997 3.097"]}}, "path_r2SCAN": {"columns": ["strain_percent", "stress_GPa", "energy_meV_per_atom", "volume_change_percent", "strain_along_z_percent", "the_Nb–O_bond_that_stretches_most_ang", "gap_eV"], "rows": ["0.0 | -0.01 | 0.0 | 0.0 | 0.0 | 2.135 | 4.0", "1.4 | 1.07 | 0.5 | -0.1 | 0.0 | 2.144 | 4.0", "3.5 | 2.79 | 3.3 | -0.1 | 0.2 | 2.162 | 3.99", "7.0 | 5.51 | 12.9 | -0.1 | 0.6 | 2.209 | 3.95", "10.5 | 8.04 | 28.7 | 0.1 | 1.4 | 2.276 | 3.89", "14.0 | 10.1 | 49.8 | 0.8 | 2.9 | 2.37 | 3.84", "15.8 | 10.5 | 61.7 | 1.6 | 4.2 | 2.442 | 3.8", "16.6 | 10.6 | 67.9 | 2.0 | 4.8 | 2.481 | 3.78", "17.5 | 10.5 | 73.9 | 2.7 | 5.9 | 2.531 | 3.74", "17.9 | 10.1 | 77.0 | 3.4 | 6.7 | 2.566 | 3.72", "18.4 | 9.56 | 79.9 | 4.2 | 7.8 | 2.611 | 3.68", "19.2 | 8.16 | 85.2 | 6.5 | 10.5 | 2.722 | 3.59", "21.0 | 6.09 | 93.4 | 10.7 | 15.3 | 2.909 | 3.42"]}, "tests_of_stability_r2SCAN": {"columns": ["strain_percent", "lowest_phonon", "stiffness_of_the_softest_long_wave_GPa"], "rows": ["15.8 | 3.47 THz at q = (0, 0.5, -0.5) | 7.9"]}, "path_PBEsol_strain_percent_and_stress_GPa": "0.0 0.0; 1.4 1.04; 3.5 2.62; 7.0 5.24; 10.5 7.68; 14.0 9.64; 15.8 10.2; 17.5 10.0; 21.0 5.58", "path_RPBE_strain_percent_and_stress_GPa": "0.0 0.0; 1.4 0.89; 3.5 2.2; 7.0 4.17; 8.8 4.95; 10.5 5.34; 10.9 5.27; 11.4 3.5", "at_the_highest_stress_r2SCAN": {"space_group": "Cc (9)", "stresses_xx_yy_zz_yz_xz_xy_GPa_tension_positive": [0.01, 0.0, 0.01, 0.0, 10.6, 0.0], "bonds_in_the_cell_with_their_lengths_unstrained_and_here_ang": ["2 Nb–O: 2.13 to 2.48", "2 Li–O: 2.05 to 2.24", "2 Nb–O: 1.88 to 1.91", "2 Li–O: 2.05 to 2.08", "2 Li–O: 2.24 to 2.26", "2 Nb–O: 1.88 to 1.89", "2 Li–O: 2.24 to 2.25", "2 more sets", "2 Nb–O: 1.88 to 1.81", "2 Li–O: 2.05 to 1.91", "2 Li–O: 2.24 to 2.08"], "structure": {"cell_ang": [[3.665, 2.544, 3.927], [3.665, -2.544, 3.927], [5.4, 0.0, 0.0]], "atoms_ang": ["Li 3.666 -0.031 2.316", "Li 10.030 0.031 6.243", "Nb -0.037 -0.041 0.074", "Nb 6.328 0.041 4.000", "O 5.556 -0.682 1.756", "O 5.037 1.533 3.199", "O 4.502 -0.904 4.208", "O 7.202 -1.640 4.208", "O 6.521 0.682 5.683", "O 7.737 1.011 3.199"]}}, "gaps_there_on_HSE06's_mesh_eV": {"HSE06": 4.82, "r2SCAN": 3.78}, "run_times": ["r²SCAN relaxation of the crystal, in VASP (10 atoms): 653 s on 32 vCPUs (AMD EPYC).", "r²SCAN relaxations along the path, in VASP, 4 runs (10 atoms): 500 to 1,690 s each on 32 vCPUs (AMD EPYC).", "HSE06 single point at the peak, in VASP (10 atoms): 573 s on 32 vCPUs (AMD EPYC).", "r²SCAN single point at the peak, in VASP (10 atoms): 41 s on 32 vCPUs (AMD EPYC).", "r²SCAN phonons and stiffness of the unstrained crystal, in VASP (20 atoms): 1,820 s on 32 vCPUs (AMD EPYC).", "r²SCAN phonons and stiffness of the strained crystal, in VASP (20 atoms): 2,936 s on 32 vCPUs (AMD EPYC).", "PBEsol relaxation of the crystal, in VASP (10 atoms): 86 s on 32 vCPUs (AMD EPYC).", "PBEsol relaxations along the path, in VASP, 2 runs (10 atoms): 120 to 1,211 s each on 32 vCPUs (AMD EPYC).", "RPBE relaxation of the crystal, in VASP (10 atoms): 157 s on 32 vCPUs (Intel Xeon).", "RPBE relaxations along the path, in VASP, 2 runs (10 atoms): 1,023 to 1,516 s each on 32 vCPUs (AMD EPYC, Intel Xeon)."]}